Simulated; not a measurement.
{"formula": "LiRa2AlS4", "space_group": "P2_1/m", "property": "orbital make-up of the electronic states", "method": {"name": "r²SCAN+rVV10, with Löwdin's projections of the states", "program": "our DFT code", "known_error": "In our tests on 61 crystals, our DFT code and VASP agreed within 0.05 eV on a centre and 1 point on a share nine times in ten, but another choice of orbitals often changes a share by 10 to 60% of itself, and typically moves a centre by 0.1 eV, or by 0.3 for an early metal's d and 0.7 for a metal's p."}, "notes": ["Our DFT code projects the states on free atoms' orbitals, made orthogonal by Löwdin's method, and our own script averages over energy, so counts and shares are approximate.", "A shell's centre is the mean energy of the middle 80% of its filled states, over all its element's atoms, and its marks are the means around their 10% and 90% points. Its count includes its share of the bonds, so a formally empty shell has one too.", "Energies are from the valence-band top, and states are counted down to −17 eV. A shell may have gaps between its marks, so its centre is a mean and needn't be a level. Weight in a distant band can pull a mark far out, and the centre too.", "The shares of the highest filled and the lowest empty state are means over any states that are degenerate with them. Those within 0.3 eV can differ, since a flatter band nearby can outweigh that state.", "The rest of the states lies in shells that aren't named, such as most elements' outer s, or in no orbital, as between the atoms. Most metals' empty p shells aren't projected on, so their neighbours' counts and shares take in part of that weight.", "The empty d shell of Ra is projected on for the shares, and not for the counts.", "The d shell of Ra is wide enough to take in part of the neighbours' states, so its weight in the filled states can be too high.", "The values leave out spin–orbit coupling.", "The remaining notes are on the crystal's structure and ground state.", "Nearly all the compounds of Ra from which the hull is built are copies of like elements' compounds, so a missing competing phase is likelier than usual.", "The gap in r²SCAN+rVV10 is typically 20 to 30% too narrow, by our tests."], "structure": {"cell": {"a": 7.367, "b": 7.031, "c": 8.359, "beta": 106.45}, "sites": [["Li", "2e", 0.2095, 0.25, 0.3035], ["Ra", "2e", 0.7348, 0.25, 0.4339], ["Ra", "2e", 0.7563, 0.25, 0.9402], ["Al", "2e", 0.2127, 0.25, 0.8002], ["S", "2e", 0.3782, 0.25, 0.0746], ["S", "2e", 0.3888, 0.25, 0.6151], ["S", "4f", 0.0119, 0.0038, 0.7449]], "relaxed_in": "r²SCAN+rVV10", "starting_structure": "a guess, made by putting other elements into another crystal's structure, with its cell estimated from like compounds, by learned potentials and a fit to DFT's volumes"}, "values": {"filled_shells": {"Al 3p": {"electrons_per_atom": 1.7, "centre_eV": null, "lower_mark_eV": null, "upper_mark_eV": -2.1}, "S 3p": {"electrons_per_atom": 5.2, "centre_eV": -1.44, "lower_mark_eV": -3.4, "upper_mark_eV": -0.4}}, "shares_within_0.3_eV_of_the_valence_band_top_percent": {"S 3p": 94, "Ra 6d": 3, "the rest": 4}, "shares_within_0.3_eV_of_the_conduction_band_bottom_percent": {"Ra 6d": 80, "Al 3p": 7, "S 3p": 5, "the rest": 8}, "shares_of_the_highest_filled_state_percent": {"S 3p": 96, "Ra 6d": 2, "the rest": 2}, "shares_of_the_lowest_empty_state_percent": {"Ra 6d": 83, "Al 3p": 7, "S 3p": 4, "the rest": 7}}, "ground_state": {"method": "r²SCAN+rVV10", "program": "our DFT code", "energy_above_hull_meV_per_atom": 0, "magnetic_order": "none"}, "notes_on_the_results": {"notes": ["Part of Al 3p lies far down, among the s bands, which pull its lower mark down to −11.8 eV, and can pull its centre too, which comes out at −6.17 eV, so neither is given as a value."]}, "run_times": {"this_property": ["Our DFT code, r²SCAN+rVV10 single point with density of states, 2 runs (16 atoms, 48 k-points, 448-point k-mesh for the density of states): 28 to 75 s each on 16 vCPUs.", "Of these, the runs added for the analysis of the shells (methods run: r²SCAN+rVV10) used 7.5 vCPU-minutes.", "Of these, the runs added for the analysis of the band edges (methods run: r²SCAN+rVV10) used 20 vCPU-minutes.", "A calculation may also rest on runs that weren't added for it."]}}